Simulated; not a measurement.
{"series": "The 180° wall on (010), with the tetragonal pattern kept and the polar layers in register, moving so that each oxygen stays within its own tetrahedron of cations, in Hf₀.₅Zr₀.₅O₂ (ordered, in planes that alternate along c), a bulk crystal strained across its polar axis, by −1% in both directions, with c relaxed, as in a film, with a defect at (0.25, 0.75, 0.25) of the non-polar parent's cell, in a supercell of 216 sites", "what_changes": "the defect", "about": "These values are gathered from the members' own records, and the series may have further members that aren't given here. A pair of members is compared in the methods that have both. The methods disagree on it if two put it in opposite orders, each by more than any stated margin, and it's otherwise too close to tell if one is within that margin. Signs are counted likewise. A percentage is null where the mean size is within the margin. Agreement between methods doesn't show that they're right.", "quantities": [{"quantity": "the defect's binding energy to the wall, in eV", "methods_and_checks": ["Plane-wave PAW DFT at 0 K in the DFT code. The structures are r²SCAN+rVV10's, and the other methods are single points on those, scaled to their own lattices. No measured binding energy was found. In cells of 1.5 to 2.25 times the area, those of 54 cases in wurtzites changed on average by 7% of their mean size (one more took another form), three in PbTiO₃ by 27% and nine in HfO₂ by 23%."], "members": [{"member": "N in place of O, with a charge of −1", "note": "From 3 of its places all or part of the flat wall leant or moved, as it relaxed or in the search for lower forms. At its lowest place the wall is partway through a step. Holding it there costs more for a larger area, so the binding depends on the defects' spacing.", "r²SCAN+rVV10": 0.343, "r²SCAN": 0.299, "PBEsol": 0.383, "LDA": 0.507, "HSE06": 0.37}, {"member": "a vacancy of O, neutral", "note": "From 2 of its places all or part of the flat wall leant or moved, as it relaxed or in the search for lower forms. At its lowest place the wall is partway through a step. Holding it there costs more for a larger area, so the binding depends on the defects' spacing.", "r²SCAN+rVV10": 0.131, "r²SCAN": 0.09, "PBEsol": 0.109, "LDA": 0.189, "HSE06": 0.124}], "agreement": {"margin": 0.02, "all methods": {"on_each_member's_sign": {"agree": 2, "disagree": 0}, "on_each_pair's_order": {"agree": 1, "disagree": 0}}, "r²SCAN against r²SCAN+rVV10": {"on_each_member's_sign": {"agree": 2, "disagree": 0}, "on_each_pair's_order": {"agree": 1, "disagree": 0}, "mean_difference": -0.0425, "mean_absolute_difference_as_percent_of_the_mean_size": 17.9, "mean_absolute_difference_in_changes_between_members_as_percent_of_their_mean_size": 1.4}, "PBEsol against r²SCAN+rVV10": {"on_each_member's_sign": {"agree": 2, "disagree": 0}, "on_each_pair's_order": {"agree": 1, "disagree": 0}, "mean_difference": 0.009, "mean_absolute_difference_as_percent_of_the_mean_size": 13.1, "mean_absolute_difference_in_changes_between_members_as_percent_of_their_mean_size": 29.2}, "LDA against r²SCAN+rVV10": {"on_each_member's_sign": {"agree": 2, "disagree": 0}, "on_each_pair's_order": {"agree": 1, "disagree": 0}, "mean_difference": 0.111, "mean_absolute_difference_as_percent_of_the_mean_size": 46.8, "mean_absolute_difference_in_changes_between_members_as_percent_of_their_mean_size": 50.0}, "HSE06 against r²SCAN+rVV10": {"on_each_member's_sign": {"agree": 2, "disagree": 0}, "on_each_pair's_order": {"agree": 1, "disagree": 0}, "mean_difference": 0.01, "mean_absolute_difference_as_percent_of_the_mean_size": 7.2, "mean_absolute_difference_in_changes_between_members_as_percent_of_their_mean_size": 16.0}}}, {"quantity": "the highest climb to pass the defect, in the harder direction, less the clean wall's barrier, in eV", "methods_and_checks": ["Plane-wave PAW DFT at 0 K in the DFT code. The structures are r²SCAN+rVV10's, and the other methods are single points on those, scaled to their own lattices. These barriers are for a periodic cell, and none has been checked against a measurement. In AlN eight defects' effects on one changed by 100% of their mean size, on average, in a cell of twice the area."], "members": [{"member": "N in place of O, with a charge of −1", "note": "From 3 of its places all or part of the flat wall leant or moved, as it relaxed or in the search for lower forms. At its lowest place the wall is partway through a step. Holding it there costs more for a larger area, so the binding depends on the defects' spacing. Switching carries the defect along, and a wall that leaves it behind wasn't calculated. The LDA's value may leave out a well halfway through the step.", "r²SCAN+rVV10": 0.386, "r²SCAN": 0.334, "PBEsol": 0.415, "LDA": 0.536, "HSE06": 0.4}, {"member": "a vacancy of O, neutral", "note": "From 2 of its places all or part of the flat wall leant or moved, as it relaxed or in the search for lower forms. At its lowest place the wall is partway through a step. Holding it there costs more for a larger area, so the binding depends on the defects' spacing. Switching carries the defect along, and a wall that leaves it behind wasn't calculated. The LDA's value may leave out a well halfway through the step.", "r²SCAN+rVV10": 0.164, "r²SCAN": 0.121, "PBEsol": 0.119, "LDA": 0.193, "HSE06": 0.13}], "agreement": {"margin": 0.02, "all methods": {"on_each_member's_sign": {"agree": 2, "disagree": 0}, "on_each_pair's_order": {"agree": 1, "disagree": 0}}, "r²SCAN against r²SCAN+rVV10": {"on_each_member's_sign": {"agree": 2, "disagree": 0}, "on_each_pair's_order": {"agree": 1, "disagree": 0}, "mean_difference": -0.0475, "mean_absolute_difference_as_percent_of_the_mean_size": 17.3, "mean_absolute_difference_in_changes_between_members_as_percent_of_their_mean_size": 4.1}, "PBEsol against r²SCAN+rVV10": {"on_each_member's_sign": {"agree": 2, "disagree": 0}, "on_each_pair's_order": {"agree": 1, "disagree": 0}, "mean_difference": -0.008, "mean_absolute_difference_as_percent_of_the_mean_size": 13.5, "mean_absolute_difference_in_changes_between_members_as_percent_of_their_mean_size": 33.3}, "LDA against r²SCAN+rVV10": {"on_each_member's_sign": {"agree": 2, "disagree": 0}, "on_each_pair's_order": {"agree": 1, "disagree": 0}, "mean_difference": 0.0895, "mean_absolute_difference_as_percent_of_the_mean_size": 32.5, "mean_absolute_difference_in_changes_between_members_as_percent_of_their_mean_size": 54.5}, "HSE06 against r²SCAN+rVV10": {"on_each_member's_sign": {"agree": 2, "disagree": 0}, "on_each_pair's_order": {"agree": 1, "disagree": 0}, "mean_difference": -0.01, "mean_absolute_difference_as_percent_of_the_mean_size": 8.7, "mean_absolute_difference_in_changes_between_members_as_percent_of_their_mean_size": 21.6}}}]}